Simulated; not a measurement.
{"material": "Im-3m Mo(110) on F-43m GaP(110)", "family": "metals on semiconductors and insulators", "design": {"substrate": "GaP", "film": "Mo", "fit": 1}, "method": "One abrupt interface between two stoichiometric slabs in vacuum, at 0 K, with the film strained to the substrate. Indices are on the axes of each space group's standard setting. Each crystal was relaxed beforehand in r²SCAN+rVV10 in VASP. The learned potential PET-MAD ranked its faces and endings, and with D3 chose the arrangement, and but for magnetic metals and some other magnets set the film's thinning and inner displacements and each slab's far face, which DFT holds as they are. r²SCAN+rVV10 in our DFT code (PAW, 480 eV, dipole correction) relaxed up to 6 Å on each side of the interface, and the same atoms of each slab alone, for up to three pairs of endings. The values are those of the pair with the highest work of separation less the cost of its two cuts, which is the potential's less what the bare slabs gain in DFT. Band edges are those of the unstrained bulk crystals in HSE06, plus any spin–orbit shift from r²SCAN in VASP, lined up by the atoms' potentials in each slab's middle, and followed to the interface along any field there.", "check_against_measurements": {"summary": "The barriers were compared with published measurements on 249 pairs, whatever face was measured and with a pair's two barriers related by its measured gap, and were 0.45 eV off for electrons and 0.53 for holes (root mean square), with the largest misses on wide gaps. Their differences between two substrates under one metal beat predicting none, though for electrons only narrowly without the gaps of over 5 eV, but those between two metals on one substrate didn't: they were 0.44 eV off against 0.38, though 70% of those measured at 0.2 eV or more had the right sign. The works were compared with those of 62 pairs, mostly from liquid drops on ceramics or glass and then raised by 28% (the median by which the solid metals' calculated surface energies exceed their liquids' measured surface tensions), and were 0.76 J/m² too high on average, most of all on nitrides, SiC and diamond, and their differences were worse than predicting none (1.04 against 0.54 J/m²). The dipole is unchecked. Where two metals' barriers were calculated to differ by 0.65 eV or more, the measured difference was typically a third of that, so a ranking of metals is the calculation's, and may not hold in real contacts. The 25 electron barriers that were calculated at 0.6 eV or less, with 1.5 eV or more for holes, were 0.5 eV too low on average. About a fifth of the library was added after this comparison: most of its magnets, ordered alloys and semimetals, every crystal of over 24 atoms, and those with Pr, Nd or a noble gas. Eleven electron barriers with those metals, seven of them Cr's, were then 0.77 eV off, or 0.43 without Cr on BN, which was 2.2 eV too low. Three more were stopped unfinished.", "properties": {"electron barrier": {"bar": "missed, with an error in a change of substrate of 0.63 eV, against a bar of 0.40 and 1.31 for predicting no change", "least_change_taken_as_resolved": "0.65 eV"}, "hole barrier": {"bar": "missed, with an error in a change of substrate of 0.80 eV, against a bar of 0.40 and 1.71 for predicting no change", "least_change_taken_as_resolved": "0.8 eV"}}, "failed": {"a barrier's change between two metals on one substrate": "an error of 0.44 eV, against a bar of 0.40 and 0.38 for predicting no change", "work of separation": "an error in a change of 1.04 J/m², against a bar of 0.45 and 0.54 for predicting no change"}}, "warnings": ["Nothing tests how far the two crystals would react in time, or whether this interface could be grown. Other faces, endings or oxygen contents can give very different values."], "caution": "Some of these results are doubtful; see the notes after them.", "substrate": {"formula": "GaP", "space_group": "F-43m", "lattice_lengths_A": [5.434, 5.434, 5.434], "face": "(110)", "cells_in_the_ending": 1, "outer_planes_before_relaxing": "GaP, GaP at 1.9 Å", "on_the_relaxed_bare_face": "each element's outermost atom lies at a depth of 0.0 Å for P and 0.6 Å for Ga", "hse06_gap_eV": 2.21, "r2scan_rvv10_gap_without_spin_orbit_coupling_eV": 1.79, "spin_orbit_coupling_included": true, "bare_ionisation_energy_eV": 5.75, "bare_electron_affinity_eV": 3.54}, "film": {"formula": "Mo", "space_group": "Im-3m", "lattice_lengths_A": [3.149, 3.149, 3.149], "face": "(110)", "cells_in_the_ending": 1, "outer_planes_before_relaxing": "Mo, Mo at 2.2 Å", "note": "The lattice lengths are the unstrained crystal's, and the bare levels the strained film's.", "bare_work_function_eV": 4.69}, "fit": "6 cells of Mo(110) on 2 of GaP(110), with [1-1-1] along [001], in 41.8 Å² and 76 atoms; the film is strained by −0.4% and −0.4% in the plane and +0.3% along its normal", "values": {"electron_barrier_eV": 0.96, "hole_barrier_eV": 1.26, "work_of_separation_J_per_m2": 3.01, "shortest_distance_across_A": 2.39, "interface_dipole_eV": 0.2}, "standard_errors": {}, "definitions": {"electron_barrier_eV": "The substrate's conduction edge less the Fermi level.", "hole_barrier_eV": "The Fermi level less the substrate's valence edge.", "work_of_separation_J_per_m2": "The energy to part the interface into two relaxed slabs, with the film still strained.", "shortest_distance_across_A": "The shortest distance between an atom of the substrate and one of the film.", "interface_dipole_eV": "How far joining raises the film's levels against the substrate's, from where a common vacuum level puts them."}, "search": ["the learned potential PET-MAD, with D3's dispersion, relaxed 32 placings, and has a work of separation of 2.95 J/m² for this one", "GaP ends, before relaxing and in one cell of its face, in GaP, GaP at 1.9 Å"], "other_endings": [], "bonding": "shortest distance across 2.39 Å (Mo–P, the film's atom first); contacts within 1.17 times their covalent radii and 0.7 Å of both atoms' shortest: Mo–P 14.4 per nm² at 2.39–2.66 Å, Mo–Ga 14.4 per nm² at 2.49–2.90 Å", "structure": {"cell_A": [[0.0, 5.434, 0.0], [-7.685, 0.0, 0.0], [0.0, 0.0, 44.8]], "symbols": "Ga P Ga P Ga P Ga P Ga P Ga P Ga P Ga P Ga P Ga P Ga P Ga P Ga P Ga P Ga P Ga P Ga P Ga P Ga P Ga P Mo Mo Mo Mo Mo Mo Mo Mo Mo Mo Mo Mo Mo Mo Mo Mo Mo Mo Mo Mo Mo Mo Mo Mo Mo Mo Mo Mo Mo Mo Mo Mo Mo Mo Mo Mo", "substrate_atoms": 40, "positions_from_the_learned_potential_A": [[-1.93, 2.34, 7.67], [-3.85, 1.2, 7.07], [-3.84, 0.0, 9.12], [-1.92, 4.08, 9.2], [-1.92, 2.7, 11.13], [-3.84, 1.34, 11.09], [-3.84, 0.0, 13.03], [-1.92, 4.08, 13.03], [-1.92, 2.72, 14.95], [-3.84, 1.36, 14.95], [-3.84, 0.0, 16.87], [-1.92, 4.08, 16.87], [-1.92, 2.72, 18.79], [-3.84, 1.36, 18.79], [-3.84, 5.41, 20.67], [-1.91, 4.07, 20.75], [-1.92, 2.7, 22.66], [-3.86, 1.4, 22.53], [-3.85, 0.65, 24.68], [-1.99, 3.31, 24.92], [-5.77, 2.34, 7.67], [-0.01, 1.2, 7.07], [-0.0, 0.0, 9.12], [-5.77, 4.08, 9.2], [-5.76, 2.7, 11.13], [-0.0, 1.34, 11.09], [0.0, 0.0, 13.03], [-5.76, 4.08, 13.03], [-5.76, 2.72, 14.95], [0.0, 1.36, 14.95], [0.0, 0.0, 16.87], [-5.76, 4.08, 16.87], [-5.76, 2.72, 18.79], [0.0, 1.36, 18.79], [-7.68, 5.42, 20.67], [-5.77, 4.09, 20.7], [-5.77, 2.76, 22.6], [-7.68, 1.36, 22.56], [-7.29, 0.32, 24.57], [-6.05, 3.82, 24.72], [-6.72, 4.68, 37.73], [-5.43, 0.15, 35.6], [-6.72, 4.68, 33.37], [-5.44, 0.16, 31.14], [-6.7, 4.68, 28.92], [-5.45, 0.12, 26.65], [-1.59, 0.15, 37.73], [-0.31, 1.06, 35.6], [-1.59, 0.15, 33.37], [-0.31, 1.06, 31.16], [-1.57, 0.14, 28.91], [-0.36, 1.13, 26.83], [-4.15, 1.06, 37.73], [-2.87, 1.97, 35.6], [-4.15, 1.06, 33.37], [-2.87, 1.96, 31.14], [-4.16, 1.04, 28.96], [-2.86, 1.98, 26.75], [-6.72, 1.96, 37.73], [-5.43, 2.87, 35.6], [-6.72, 1.97, 33.37], [-5.43, 2.87, 31.16], [-6.72, 1.98, 28.9], [-5.4, 2.78, 26.74], [-1.59, 2.87, 37.73], [-0.31, 3.78, 35.6], [-1.59, 2.87, 33.37], [-0.31, 3.78, 31.15], [-1.6, 2.91, 28.94], [-0.26, 3.83, 26.53], [-4.15, 3.78, 37.73], [-2.87, 4.68, 35.6], [-4.15, 3.78, 33.37], [-2.87, 4.68, 31.17], [-4.16, 3.78, 28.92], [-2.88, 4.73, 26.71]], "relaxed_positions_A": [[-1.93, 2.34, 7.67], [-3.85, 1.2, 7.07], [-3.84, 0.0, 9.12], [-1.92, 4.08, 9.2], [-1.92, 2.7, 11.13], [-3.84, 1.34, 11.09], [-3.84, 0.0, 13.03], [-1.92, 4.08, 13.03], [-1.92, 2.72, 14.95], [-3.84, 1.36, 14.95], [-3.84, 0.0, 16.87], [-1.92, 4.08, 16.87], [-1.92, 2.72, 18.79], [-3.84, 1.36, 18.79], [-3.84, 5.42, 20.7], [-1.91, 4.07, 20.75], [-1.93, 2.7, 22.68], [-3.88, 1.39, 22.57], [-3.87, 0.71, 24.76], [-1.99, 3.26, 24.96], [-5.77, 2.34, 7.67], [-0.01, 1.2, 7.07], [-0.0, 0.0, 9.12], [-5.77, 4.08, 9.2], [-5.76, 2.7, 11.13], [-0.0, 1.34, 11.09], [0.0, 0.0, 13.03], [-5.76, 4.08, 13.03], [-5.76, 2.72, 14.95], [0.0, 1.36, 14.95], [0.0, 0.0, 16.87], [-5.76, 4.08, 16.87], [-5.76, 2.72, 18.79], [0.0, 1.36, 18.79], [-7.68, 5.42, 20.69], [-5.77, 4.09, 20.69], [-5.78, 2.78, 22.62], [-7.67, 1.36, 22.57], [-7.29, 0.34, 24.61], [-6.06, 3.83, 24.75], [-6.71, 4.66, 37.8], [-5.42, 0.13, 35.66], [-6.71, 4.66, 33.43], [-5.43, 0.14, 31.18], [-6.69, 4.67, 28.97], [-5.45, 0.05, 26.74], [-1.58, 0.13, 37.8], [-0.3, 1.04, 35.66], [-1.58, 0.13, 33.43], [-0.31, 1.03, 31.21], [-1.58, 0.12, 28.97], [-0.36, 1.1, 26.85], [-4.14, 1.04, 37.8], [-2.86, 1.94, 35.66], [-4.14, 1.04, 33.43], [-2.86, 1.93, 31.2], [-4.16, 1.01, 29.0], [-2.86, 1.96, 26.8], [-6.71, 1.94, 37.8], [-5.42, 2.85, 35.66], [-6.71, 1.94, 33.43], [-5.43, 2.85, 31.2], [-6.72, 1.96, 28.95], [-5.39, 2.73, 26.76], [-1.58, 2.85, 37.8], [-0.3, 3.75, 35.66], [-1.58, 2.85, 33.43], [-0.3, 3.75, 31.2], [-1.59, 2.87, 29.0], [-0.27, 3.8, 26.62], [-4.14, 3.75, 37.8], [-2.86, 4.66, 35.66], [-4.14, 3.75, 33.43], [-2.87, 4.66, 31.21], [-4.14, 3.74, 28.97], [-2.87, 4.7, 26.76]], "largest_force_eV_per_A": 0.06}, "notes_on_the_results": {"known_limit": "Against measurements of liquid metals on crystals with a gap, this method's works of separation did worse than predicting no change. They are those of ideal, clean faces, and can be many times the measured ones, above all on diamond, SiC and nitrides. Our DFT code often warns that a k-mesh, which is shifted off Γ, lacks the crystal's symmetry. For 107 bulk crystals with that warning, the HSE06 gaps were within 0.1 eV of VASP's. Its effect on the slabs is untested. ", "warnings": ["The crystals have begun to react or mix, and the values include that. These atoms have lost at least half of their shortest bonds to their own crystal, and are bonded to the other: 1 Ga of GaP (from P to Mo) and 1 P of GaP (from Ga to Mo)."]}, "run_times": ["structure search with the learned potential PET-MAD and D3 (76 atoms): 111 s on 16 vCPUs (AMD EPYC).", "r²SCAN+rVV10 potentials and edges of a bulk crystal in our DFT code (2 atoms): 3 s on 16 vCPUs (AMD EPYC).", "HSE06 band edges of a bulk crystal in our DFT code (2 atoms): 8 s on 16 vCPUs (Intel Xeon).", "r²SCAN+rVV10 relaxation of a slab in our DFT code, 3 runs (36 to 76 atoms): 28 to 132 s each on 16 vCPUs (AMD EPYC, Intel Xeon).", "r²SCAN+rVV10 single point of a slab in our DFT code, 3 runs (36 to 76 atoms): 11 to 116 s each on 16 vCPUs (AMD EPYC)."]}